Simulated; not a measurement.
{"material": "R-3m PdCoO₂(0001) on Cc Cu₂GeS₃(010)", "family": "metals on semiconductors and insulators", "design": {"substrate": "Cu2GeS3", "film": "PdCoO2", "fit": 1}, "method": "One abrupt interface between two stoichiometric slabs in vacuum, at 0 K, with the film strained to the substrate. Indices are on the axes of each space group's standard setting. Each crystal was relaxed beforehand in r²SCAN+rVV10 in VASP. The learned potential PET-MAD ranked its faces and endings, and with D3 chose the arrangement, and but for magnetic metals and some other magnets set the film's thinning and inner displacements and each slab's far face, which DFT holds as they are. r²SCAN+rVV10 in our DFT code (PAW, 480 eV, dipole correction) relaxed up to 6 Å on each side of the interface, and the same atoms of each slab alone, for up to three pairs of endings. The values are those of the pair with the highest work of separation less the cost of its two cuts, which is the potential's less what the bare slabs gain in DFT. Band edges are those of the unstrained bulk crystals in HSE06, plus any spin–orbit shift from r²SCAN in VASP, lined up by the atoms' potentials in each slab's middle, and followed to the interface along any field there.", "check_against_measurements": {"summary": "The barriers were compared with published measurements on 249 pairs, whatever face was measured and with a pair's two barriers related by its measured gap, and were 0.45 eV off for electrons and 0.53 for holes (root mean square), with the largest misses on wide gaps. Their differences between two substrates under one metal beat predicting none, though for electrons only narrowly without the gaps of over 5 eV, but those between two metals on one substrate didn't: they were 0.44 eV off against 0.38, though 70% of those measured at 0.2 eV or more had the right sign. The works were compared with those of 62 pairs, mostly from liquid drops on ceramics or glass and then raised by 28% (the median by which the solid metals' calculated surface energies exceed their liquids' measured surface tensions), and were 0.76 J/m² too high on average, most of all on nitrides, SiC and diamond, and their differences were worse than predicting none (1.04 against 0.54 J/m²). The dipole is unchecked. Where two metals' barriers were calculated to differ by 0.65 eV or more, the measured difference was typically a third of that, so a ranking of metals is the calculation's, and may not hold in real contacts. The 25 electron barriers that were calculated at 0.6 eV or less, with 1.5 eV or more for holes, were 0.5 eV too low on average. About a fifth of the library was added after this comparison: most of its magnets, ordered alloys and semimetals, every crystal of over 24 atoms, and those with Pr, Nd or a noble gas. Eleven electron barriers with those metals, seven of them Cr's, were then 0.77 eV off, or 0.43 without Cr on BN, which was 2.2 eV too low. Three more were stopped unfinished.", "properties": {"electron barrier": {"bar": "missed, with an error in a change of substrate of 0.63 eV, against a bar of 0.40 and 1.31 for predicting no change", "least_change_taken_as_resolved": "0.65 eV"}, "hole barrier": {"bar": "missed, with an error in a change of substrate of 0.80 eV, against a bar of 0.40 and 1.71 for predicting no change", "least_change_taken_as_resolved": "0.8 eV"}}, "failed": {"a barrier's change between two metals on one substrate": "an error of 0.44 eV, against a bar of 0.40 and 0.38 for predicting no change", "work of separation": "an error in a change of 1.04 J/m², against a bar of 0.45 and 0.54 for predicting no change"}}, "known_limit": "Against measurements of liquid metals on crystals with a gap, this method's works of separation did worse than predicting no change. They are those of ideal, clean faces, and can be many times the measured ones, above all on diamond, SiC and nitrides. Our DFT code often warns that a k-mesh, which is shifted off Γ, lacks the crystal's symmetry. For 107 bulk crystals with that warning, the HSE06 gaps were within 0.1 eV of VASP's. Its effect on the slabs is untested.", "warnings": ["Nothing tests how far the two crystals would react in time, or whether this interface could be grown. Other faces, endings or oxygen contents can give very different values."], "substrate": {"formula": "Cu2GeS3", "space_group": "Cc", "lattice_lengths_A": [6.401, 11.17, 6.419], "face": "(010)", "cells_in_the_ending": 1, "outer_planes_before_relaxing": "CuGeS₂, Cu₂S₂ at 1.9 Å", "on_the_relaxed_bare_face": "each element's outermost atom lies at a depth of 0.0 Å for S, 0.7 Å for Ge and 0.8 Å for Cu", "hse06_gap_eV": 1.23, "r2scan_rvv10_gap_without_spin_orbit_coupling_eV": 0.46, "spin_orbit_coupling_included": true, "bare_ionisation_energy_eV": 5.76, "bare_electron_affinity_eV": 4.53}, "film": {"formula": "PdCoO2", "space_group": "R-3m", "lattice_lengths_A": [2.817, 2.817, 17.74], "face": "(0001)", "cells_in_the_ending": 1, "outer_planes_before_relaxing": "Pd, O at 2.0 Å, Co at 3.0 Å", "on_the_relaxed_bare_face": "each element's outermost atom lies at a depth of 0.0 Å for Pd, 2.0 Å for O and 3.0 Å for Co", "note": "The lattice lengths are the unstrained crystal's, and the bare levels the strained film's.", "bare_work_function_eV": 4.42}, "fit": "11 cells of PdCoO₂(0001) on 2 of Cu₂GeS₃(010), with [4-510] along [101], in 77.7 Å² and 184 atoms; the film is strained by +4.3% and −1.5% in the plane and −0.3% along its normal", "values": {"electron_barrier_eV": 0.42, "hole_barrier_eV": 0.81, "work_of_separation_J_per_m2": 2.97, "shortest_distance_across_A": 2.24, "interface_dipole_eV": -0.53}, "standard_errors": {}, "definitions": {"electron_barrier_eV": "The substrate's conduction edge less the Fermi level.", "hole_barrier_eV": "The Fermi level less the substrate's valence edge.", "work_of_separation_J_per_m2": "The energy to part the interface into two relaxed slabs, with the film still strained.", "shortest_distance_across_A": "The shortest distance between an atom of the substrate and one of the film.", "interface_dipole_eV": "How far joining raises the film's levels against the substrate's, from where a common vacuum level puts them."}, "search": ["the learned potential PET-MAD, with D3's dispersion, relaxed 32 placings of 2 pairs of endings, and has a work of separation of 2.76 J/m² for this one", "Cu₂GeS₃ ends, before relaxing and in one cell of its face, in CuGeS₂, Cu₂S₂ at 1.9 Å", "PdCoO₂ ends, before relaxing and in one cell of its face, in Pd, O at 2.0 Å, Co at 3.0 Å"], "other_endings": [], "bonding": "shortest distance across 2.24 Å (Pd–S, the film's atom first); contacts within 1.17 times their covalent radii and 0.7 Å of both atoms' shortest: Pd–S 10.3 per nm² at 2.24–2.54 Å, Pd–Ge 5.2 per nm² at 2.28–2.64 Å, Pd–Cu 5.2 per nm² at 2.53–2.72 Å", "structure": {"cell_A": [[-4.305, 6.067, 0.0], [-8.496, -6.067, 0.0], [0.0, 0.0, 46.08]], "symbols": "S S Cu Ge S Cu Cu S Ge Cu S S S S Cu Ge S Cu Cu S Ge Cu S S S S Cu Ge S Cu Cu S Ge Cu S S S S Cu Ge S Cu Cu S Ge Cu S S S S Cu Ge S Cu Cu S Ge Cu S S S S Cu Ge S Cu Cu S Ge Cu S S S S Cu Ge S Cu Cu S Ge Cu S S S S Cu Ge S Cu Cu S Ge Cu S S O Co O Pd O Co O Pd O Co O Pd O Co O Pd O Co O Pd O Co O Pd O Co O Pd O Co O Pd O Co O Pd O Co O Pd O Co O Pd O Co O Pd O Co O Pd O Co O Pd O Co O Pd O Co O Pd O Co O Pd O Co O Pd O Co O Pd O Co O Pd O Co O Pd O Co O Pd", "substrate_atoms": 96, "positions_from_the_learned_potential_A": [[-10.55, -0.78, 6.8], [-8.42, -3.73, 6.9], [-12.37, 0.24, 7.59], [-10.28, -2.81, 7.48], [-3.15, 2.24, 8.85], [-9.63, -0.06, 8.8], [-5.32, 2.99, 8.87], [-7.44, -0.78, 8.95], [-4.22, 5.94, 10.72], [-10.64, -3.03, 10.75], [-10.6, -0.74, 10.75], [-8.49, -3.85, 10.77], [-7.45, -0.81, 12.62], [-3.15, 2.28, 12.64], [-9.6, -0.0, 12.65], [-5.26, 2.92, 12.68], [-8.47, -3.8, 14.46], [-12.77, -0.0, 14.47], [-10.62, -3.04, 14.52], [-10.63, -0.77, 14.52], [-9.51, -0.12, 16.31], [-5.35, 3.03, 16.34], [-7.4, -0.76, 16.34], [-3.2, 2.22, 16.36], [-10.65, -0.81, 18.21], [-8.45, -3.79, 18.23], [-4.3, 6.07, 18.24], [-10.56, -3.15, 18.26], [-3.18, 2.26, 20.05], [-9.57, -0.0, 20.06], [-5.32, 3.03, 20.1], [-7.43, -0.77, 20.11], [-12.71, -0.12, 21.89], [-2.15, 3.03, 21.92], [-10.6, -0.76, 21.93], [-8.5, -3.84, 21.95], [-7.43, -0.78, 23.82], [-3.19, 2.24, 23.75], [-9.56, 0.04, 23.77], [-5.28, 2.9, 23.87], [-8.55, -3.85, 25.59], [-12.7, -0.05, 25.6], [-2.17, 2.98, 25.59], [-10.61, -0.86, 25.54], [-9.66, -0.19, 27.42], [-5.17, 3.33, 27.4], [-7.4, -0.82, 27.54], [-3.11, 2.25, 27.53], [-4.15, -0.78, 6.8], [-6.32, 2.34, 6.9], [-5.97, 0.24, 7.59], [-8.18, 3.26, 7.48], [-9.55, 2.24, 8.85], [-3.23, -0.06, 8.8], [-7.41, -3.08, 8.87], [-5.34, 5.29, 8.95], [-6.32, -0.13, 10.72], [-4.24, -3.03, 10.75], [-4.2, -0.74, 10.75], [-6.39, 2.22, 10.77], [-5.35, 5.26, 12.62], [-9.55, 2.28, 12.64], [-3.2, -0.0, 12.65], [-7.36, -3.15, 12.68], [-6.38, 2.26, 14.46], [-6.37, -0.0, 14.47], [-8.52, 3.03, 14.52], [-4.22, -0.77, 14.52], [-3.11, -0.12, 16.31], [-7.45, -3.03, 16.34], [-5.3, 5.31, 16.34], [-9.6, 2.22, 16.36], [-4.25, -0.81, 18.21], [-6.35, 2.28, 18.23], [-6.4, -0.0, 18.24], [-8.46, 2.92, 18.26], [-9.58, 2.26, 20.05], [-3.17, -0.0, 20.06], [-7.42, -3.04, 20.1], [-5.33, 5.3, 20.11], [-6.31, -0.12, 21.89], [-8.55, 3.03, 21.92], [-4.2, -0.76, 21.93], [-6.4, 2.22, 21.95], [-5.37, 5.24, 23.81], [-9.54, 2.3, 23.81], [-3.2, -0.02, 23.82], [-7.36, -3.14, 23.85], [-6.33, 2.32, 25.76], [-6.31, 0.01, 25.66], [-8.45, 3.09, 25.64], [-4.18, -0.75, 25.69], [-3.77, -0.06, 27.77], [-7.33, -3.26, 27.32], [-4.8, 5.68, 27.79], [-9.52, 2.09, 27.34], [-6.95, -3.8, 39.28], [-9.58, 2.09, 38.42], [-7.92, 1.92, 37.45], [-7.91, 1.91, 35.48], [-7.9, 1.92, 33.49], [-6.99, -3.77, 32.55], [-9.63, 2.13, 31.62], [-9.57, 2.15, 29.58], [-4.24, -2.7, 39.28], [-6.87, 3.19, 38.42], [-5.21, 3.02, 37.45], [-5.2, 3.02, 35.48], [-5.19, 3.02, 33.48], [-4.28, -2.67, 32.55], [-6.93, 3.23, 31.6], [-6.93, 3.19, 29.48], [-5.84, 4.47, 39.28], [-4.16, 4.3, 38.42], [-11.0, -1.94, 37.45], [-10.99, -1.95, 35.48], [-10.99, -1.96, 33.49], [-5.88, 4.5, 32.53], [-4.18, 4.31, 31.62], [-4.17, 4.41, 29.58], [-9.29, -2.15, 39.28], [-7.61, -2.32, 38.42], [-5.95, -2.49, 37.45], [-5.94, -2.5, 35.48], [-5.94, -2.49, 33.49], [-9.32, -2.12, 32.56], [-7.67, -2.3, 31.61], [-7.67, -2.18, 29.55], [-6.58, -1.05, 39.28], [-4.9, -1.22, 38.42], [-3.24, -1.39, 37.45], [-3.24, -1.39, 35.48], [-3.23, -1.39, 33.48], [-6.62, -1.01, 32.55], [-4.97, -1.2, 31.63], [-4.87, -1.14, 29.52], [-3.87, 0.06, 39.28], [-2.2, -0.12, 38.42], [-0.54, -0.29, 37.45], [-0.53, -0.29, 35.48], [-0.53, -0.29, 33.48], [-3.91, 0.09, 32.54], [-2.25, -0.08, 31.59], [-2.07, -0.15, 29.47], [-1.16, 1.16, 39.28], [-7.98, -5.08, 38.42], [-10.63, 0.81, 37.45], [-10.62, 0.81, 35.48], [-10.61, 0.81, 33.5], [-1.19, 1.19, 32.53], [-8.0, -5.03, 31.6], [-8.04, -5.03, 29.44], [-11.62, -0.49, 39.28], [-9.95, -0.67, 38.42], [-8.29, -0.84, 37.45], [-8.28, -0.84, 35.48], [-8.28, -0.84, 33.49], [-11.66, -0.46, 32.56], [-10.0, -0.64, 31.66], [-10.02, -0.61, 29.63], [-8.92, 0.61, 39.28], [-7.24, 0.43, 38.42], [-5.58, 0.26, 37.45], [-5.57, 0.26, 35.48], [-5.57, 0.26, 33.48], [-8.95, 0.65, 32.56], [-7.28, 0.5, 31.6], [-7.24, 0.4, 29.53], [-6.21, 1.71, 39.28], [-4.53, 1.54, 38.42], [-2.87, 1.37, 37.45], [-2.86, 1.36, 35.48], [-2.85, 1.35, 33.48], [-6.25, 1.75, 32.54], [-4.61, 1.57, 31.6], [-4.52, 1.67, 29.5], [-3.5, 2.82, 39.28], [-10.32, -3.43, 38.42], [-8.66, -3.6, 37.45], [-8.65, -3.6, 35.48], [-8.65, -3.61, 33.49], [-3.53, 2.84, 32.54], [-10.34, -3.38, 31.59], [-1.98, 2.64, 29.5]], "relaxed_positions_A": [[-10.55, -0.78, 6.8], [-8.42, -3.73, 6.9], [-12.37, 0.24, 7.59], [-10.28, -2.81, 7.48], [-3.15, 2.24, 8.85], [-9.63, -0.06, 8.8], [-5.32, 2.99, 8.87], [-7.44, -0.78, 8.95], [-4.22, 5.94, 10.72], [-10.64, -3.03, 10.75], [-10.6, -0.74, 10.75], [-8.49, -3.85, 10.77], [-7.45, -0.81, 12.62], [-3.15, 2.28, 12.64], [-9.6, -0.0, 12.65], [-5.26, 2.92, 12.68], [-8.47, -3.8, 14.46], [-12.77, -0.0, 14.47], [-10.62, -3.04, 14.52], [-10.63, -0.77, 14.52], [-9.51, -0.12, 16.31], [-5.35, 3.03, 16.34], [-7.4, -0.76, 16.34], [-3.2, 2.22, 16.36], [-10.65, -0.81, 18.21], [-8.45, -3.79, 18.23], [-4.3, 6.07, 18.24], [-10.56, -3.15, 18.26], [-3.18, 2.26, 20.05], [-9.57, -0.0, 20.06], [-5.32, 3.03, 20.1], [-7.43, -0.77, 20.11], [-12.71, -0.12, 21.89], [-2.15, 3.03, 21.92], [-10.6, -0.76, 21.93], [-8.5, -3.84, 21.95], [-7.43, -0.78, 23.82], [-3.17, 2.26, 23.76], [-9.56, 0.02, 23.79], [-5.27, 2.9, 23.88], [-8.55, -3.82, 25.61], [-12.75, -0.04, 25.66], [-2.21, 2.98, 25.65], [-10.64, -0.84, 25.57], [-9.66, -0.16, 27.44], [-5.18, 3.29, 27.46], [-7.42, -0.76, 27.53], [-3.12, 2.22, 27.58], [-4.15, -0.78, 6.8], [-6.32, 2.34, 6.9], [-5.97, 0.24, 7.59], [-8.18, 3.26, 7.48], [-9.55, 2.24, 8.85], [-3.23, -0.06, 8.8], [-7.41, -3.08, 8.87], [-5.34, 5.29, 8.95], [-6.32, -0.13, 10.72], [-4.24, -3.03, 10.75], [-4.2, -0.74, 10.75], [-6.39, 2.22, 10.77], [-5.35, 5.26, 12.62], [-9.55, 2.28, 12.64], [-3.2, -0.0, 12.65], [-7.36, -3.15, 12.68], [-6.38, 2.26, 14.46], [-6.37, -0.0, 14.47], [-8.52, 3.03, 14.52], [-4.22, -0.77, 14.52], [-3.11, -0.12, 16.31], [-7.45, -3.03, 16.34], [-5.3, 5.31, 16.34], [-9.6, 2.22, 16.36], [-4.25, -0.81, 18.21], [-6.35, 2.28, 18.23], [-6.4, -0.0, 18.24], [-8.46, 2.92, 18.26], [-9.58, 2.26, 20.05], [-3.17, -0.0, 20.06], [-7.42, -3.04, 20.1], [-5.33, 5.3, 20.11], [-6.31, -0.12, 21.89], [-8.55, 3.03, 21.92], [-4.2, -0.76, 21.93], [-6.4, 2.22, 21.95], [-5.35, 5.25, 23.81], [-9.54, 2.27, 23.81], [-3.15, 0.02, 23.78], [-7.36, -3.14, 23.85], [-6.33, 2.32, 25.76], [-6.29, 0.01, 25.66], [-8.47, 3.1, 25.62], [-4.14, -0.74, 25.65], [-3.77, -0.13, 27.77], [-7.22, -3.05, 27.22], [-4.82, 5.69, 27.8], [-9.5, 2.12, 27.38], [-6.95, -3.8, 39.3], [-9.58, 2.09, 38.45], [-7.92, 1.92, 37.48], [-7.92, 1.92, 35.51], [-7.9, 1.91, 33.52], [-6.99, -3.77, 32.58], [-9.63, 2.13, 31.65], [-9.57, 2.16, 29.62], [-4.24, -2.7, 39.3], [-6.88, 3.19, 38.45], [-5.21, 3.02, 37.48], [-5.21, 3.02, 35.51], [-5.19, 3.02, 33.52], [-4.28, -2.67, 32.59], [-6.92, 3.22, 31.62], [-6.93, 3.16, 29.48], [-5.84, 4.47, 39.3], [-4.17, 4.3, 38.45], [-11.0, -1.94, 37.48], [-10.99, -1.95, 35.51], [-10.99, -1.96, 33.53], [-5.88, 4.49, 32.56], [-4.18, 4.31, 31.64], [-4.17, 4.4, 29.61], [-9.29, -2.15, 39.3], [-7.62, -2.32, 38.45], [-5.96, -2.49, 37.48], [-5.95, -2.5, 35.51], [-5.95, -2.5, 33.53], [-9.32, -2.12, 32.59], [-7.67, -2.3, 31.63], [-7.65, -2.24, 29.58], [-6.58, -1.04, 39.3], [-4.91, -1.22, 38.45], [-3.25, -1.39, 37.48], [-3.24, -1.39, 35.51], [-3.23, -1.39, 33.52], [-6.61, -1.02, 32.58], [-4.97, -1.21, 31.66], [-4.83, -1.11, 29.57], [-3.87, 0.06, 39.3], [-2.2, -0.12, 38.45], [-0.54, -0.29, 37.48], [-0.53, -0.29, 35.51], [-0.53, -0.29, 33.51], [-3.92, 0.08, 32.57], [-2.26, -0.09, 31.61], [-2.08, -0.16, 29.51], [-1.16, 1.16, 39.3], [-7.99, -5.08, 38.45], [-10.63, 0.82, 37.48], [-10.62, 0.81, 35.51], [-10.62, 0.81, 33.53], [-1.19, 1.19, 32.56], [-8.0, -5.02, 31.62], [-8.06, -5.07, 29.51], [-11.63, -0.49, 39.3], [-9.96, -0.67, 38.45], [-8.29, -0.84, 37.48], [-8.29, -0.84, 35.51], [-8.28, -0.84, 33.53], [-11.66, -0.46, 32.59], [-10.0, -0.64, 31.68], [-10.02, -0.59, 29.65], [-8.92, 0.61, 39.3], [-7.25, 0.44, 38.45], [-5.59, 0.26, 37.48], [-5.58, 0.26, 35.51], [-5.57, 0.26, 33.52], [-8.95, 0.64, 32.59], [-7.28, 0.49, 31.63], [-7.24, 0.35, 29.58], [-6.21, 1.71, 39.3], [-4.54, 1.54, 38.45], [-2.88, 1.37, 37.48], [-2.87, 1.36, 35.51], [-2.86, 1.35, 33.51], [-6.25, 1.75, 32.57], [-4.61, 1.56, 31.61], [-4.53, 1.67, 29.54], [-3.5, 2.82, 39.3], [-10.33, -3.43, 38.45], [-8.66, -3.6, 37.48], [-8.66, -3.6, 35.51], [-8.65, -3.62, 33.52], [-3.53, 2.83, 32.57], [-10.34, -3.38, 31.61], [-2.01, 2.62, 29.55]], "largest_force_eV_per_A": 0.07}, "run_times": ["structure search with the learned potential PET-MAD and D3 (184 atoms): 322 s on 16 vCPUs (AMD EPYC).", "r²SCAN+rVV10 potentials and edges of a bulk crystal in our DFT code (12 atoms): 20 s on 16 vCPUs (AMD EPYC).", "HSE06 band edges of a bulk crystal in our DFT code (12 atoms): 51 s on 16 vCPUs (AMD EPYC).", "r²SCAN+rVV10 relaxation of a slab in our DFT code, 3 runs (88 to 184 atoms): 107 to 708 s each on 16 vCPUs (Intel Xeon).", "r²SCAN+rVV10 single point of a slab in our DFT code (184 atoms): 298 s on 60 vCPUs (AMD EPYC).", "r²SCAN+rVV10 single point of a slab in our DFT code, 2 runs (88 to 96 atoms): 153 to 175 s each on 16 vCPUs (Intel Xeon)."]}